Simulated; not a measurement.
{"property": "segregation of a dopant, solute or vacancy to a planar fault", "host": "InAs", "host_structure": "zinc-blende", "fault": "coherent twin boundary on (1 1 1)", "guest": "Bi on a site of As, neutral", "series": ["Guests on sites of As at the coherent twin boundary on (1 1 1) in zinc-blende InAs"], "definition": "A segregation energy is that of the cell with the guest at a site, less that with it at the reference, 8.4 Å from the fault's middle. A negative one means that the fault binds the guest. The twin is a rotated one, which keeps the crystal's polarity. The record is for this charge alone, which needn't be the stable one.", "method": "r²SCAN, with plane waves and PAW, in a fixed periodic cell of 240 sites, in which the faults lie 18 Å apart and the guest 15.0 Å from its images. The learned potential PET-MAD, which knows no charge, relaxed 20 starts, with the guest or its neighbours pushed off each site. r²SCAN relaxed every atom, from each ideal site, shaken and without symmetry. The plane waves faded out smoothly about a cutoff of 390 eV, with Gaussian smearing of 0.01 eV, and energies are taken to zero width. The k-mesh was 2×2×1, shifted off Γ. The DFT code's search for lower electronic states ran on each final structure, and included magnetic ones. HSE06 and PBEsol repeated the main sites as single points on r²SCAN's structures, at 300 and 300 eV. The structures were scaled by 0.996 for PBEsol, which brings the pure host to that functional's own volume. There is no spin–orbit coupling, and no vibration or temperature. Neighbours are listed out to 3.23 Å, or to 1.22 times the nearest one's distance if that is more.", "known_errors": "No segregation energy has been checked against a measurement. Wider or longer cells moved ten guests' energies by 0.003 eV (3%) on average, and at most by 0.019. A search with about three times the starts, and harder shakes, changed one of 32 cases drawn at random by over 0.01 eV: an interstitial H, by 0.08. None of those guests had a lone pair.", "segregation_energy_on_the_site_nearest_the_fault's_middle_eV": {"r2SCAN": -0.009, "HSE06": -0.007, "PBEsol": -0.009}, "agreement": "Every method is within 0.01 of zero.", "sites": [{"height_ang": 1.33, "segregation_energy_eV": {"r2SCAN": -0.009, "HSE06": -0.007, "PBEsol": -0.009}, "r2SCAN": {"without_the_guest": {"stacking": "hexagonal", "neighbours_ang": "3 In at 2.645, 1 In at 2.654", "bader_charge_e": -0.85}, "neighbours_ang": "3 In at 2.834, 1 In at 2.846", "move_off_the_site_ang": 0.0, "bader_charge_e": -0.5, "gap_on_a_mesh_that_misses_the_band_edges_eV": 1.18}}, {"height_ang": -2.21, "segregation_energy_eV": {"r2SCAN": -0.001, "HSE06": -0.001, "PBEsol": -0.002}, "r2SCAN": {"without_the_guest": {"stacking": "cubic", "neighbours_ang": "4 In at 2.647", "bader_charge_e": -0.85}, "neighbours_ang": "4 In at 2.836", "move_off_the_site_ang": 0.01, "bader_charge_e": -0.5, "gap_on_a_mesh_that_misses_the_band_edges_eV": 1.18}}, {"height_ang": 4.85, "segregation_energy_eV": {"r2SCAN": 0.0}, "r2SCAN": {"without_the_guest": {"stacking": "cubic", "neighbours_ang": "4 In at 2.645", "bader_charge_e": -0.84}, "neighbours_ang": "4 In at 2.834", "move_off_the_site_ang": 0.0, "bader_charge_e": -0.5, "gap_on_a_mesh_that_misses_the_band_edges_eV": 1.19}}, {"height_ang": -5.74, "segregation_energy_eV": {"r2SCAN": 0.0}, "r2SCAN": {"without_the_guest": {"stacking": "cubic", "neighbours_ang": "4 In at 2.645", "bader_charge_e": -0.84}, "neighbours_ang": "3 In at 2.833, 1 In at 2.837", "move_off_the_site_ang": 0.0, "bader_charge_e": -0.5, "gap_on_a_mesh_that_misses_the_band_edges_eV": 1.19}}, {"height_ang": 8.38, "role": "the reference", "stands_at_eV": 0.0, "r2SCAN": {"without_the_guest": {"stacking": "cubic", "neighbours_ang": "4 In at 2.645", "bader_charge_e": -0.84}, "neighbours_ang": "4 In at 2.834", "move_off_the_site_ang": 0.0, "bader_charge_e": -0.5, "gap_on_a_mesh_that_misses_the_band_edges_eV": 1.19}}], "change_in_the_fault's_energy_for_each_percent_of_those_sites_mJ_per_m2": {"about": "It's an estimate for dilute guests spread at random, with no segregation. One part sums the energies on the 3 atomic planes of As nearest the fault, and is uncertain by about 0.1, from the reference alone. The other is from the clean fault's energies in the DFT code under biaxial strains of ±2%, as each per cent changes the lattice by +0.102%, taken as alike along all axes.", "r2SCAN": 0.1, "its_parts": {"from_the_sites": -0.1, "from_the_lattice": 0.2}}, "relaxation_volume_at_the_reference_from_the_cell's_pressure_r2SCAN_ang3": 17.4, "clean_fault_r2SCAN": {"energy_mJ_per_m2": 13.7, "expansion_along_the_normal_ang": 0.008, "volume_for_each_site_ang3": 28.51}, "perfect_crystal_r2SCAN": {"space_group": "F-43m (216)", "unstrained_cell_to_which_the_indices_refer": {"a_ang": 6.109, "b_ang": 6.109, "c_ang": 6.109, "alpha": 90.0, "beta": 90.0, "gamma": 90.0}, "bulk_modulus_at_fixed_shape_and_sites_GPa": 57, "unstrained_gap_eV": 0.09}, "structures_r2SCAN": {"about": "The atoms are those nearest the guest, in Å from it, with z along the fault's normal.", "cell_ang": [[12.959, -7.482, 0.0], [0.0, 14.964, 0.0], [0.0, 0.0, 35.287]], "at_a_height_of_1.33_ang": ["Bi 0.000 0.000 0.000", "In 2.310 1.335 0.953", "In -0.002 -2.669 0.954", "In -2.311 1.335 0.953", "In -0.001 0.003 -2.846", "As 2.182 -3.787 0.002", "As 4.373 0.006 0.002", "As -2.184 -3.788 0.002", "As -4.373 0.006 0.002", "As 2.189 3.786 0.002", "As -2.190 3.786 0.002", "As 2.188 1.265 3.582", "As 0.000 -2.525 3.583", "As -2.188 1.265 3.583", "As -0.001 -2.524 -3.593", "As 2.187 1.265 -3.593", "As -2.189 1.266 -3.593"], "at_the_reference": ["Bi 0.000 0.000 0.000", "In 2.311 1.335 0.950", "In -0.001 -2.669 0.952", "In -2.311 1.334 0.951", "In 0.000 0.000 -2.837", "As 2.185 -3.785 0.002", "As 2.186 3.787 0.002", "As 4.372 0.001 0.002", "As -2.186 -3.786 0.002", "As -4.372 0.001 0.003", "As -2.187 3.786 0.002", "As -2.190 -1.264 -3.573", "As 2.191 -1.263 -3.574", "As 0.001 2.530 -3.574", "As 2.186 1.263 3.582", "As -0.002 -2.527 3.583", "As -2.190 1.263 3.583"]}, "run_times": ["r²SCAN relaxation of the perfect crystal, in the DFT code (2 atoms): 10 s on 8 vCPUs (AMD EPYC).", "r²SCAN relaxation of a fault, with single points of it and of the perfect crystal, in the DFT code (20 atoms): 141 s on 16 vCPUs (AMD EPYC).", "a search of a guest's sites and forms on the learned potential PET-MAD (240 atoms): 77 s on 16 vCPUs (AMD EPYC).", "r²SCAN runs of the wide cell without a guest, in the DFT code, 2 runs (240 atoms): 76 to 528 s each on 16 vCPUs (AMD EPYC).", "r²SCAN relaxation and single point of a guest at one site, in the DFT code, 5 runs (240 atoms): 931 to 1,144 s each on 16 vCPUs (AMD EPYC).", "HSE06 single points on r²SCAN's structures, in the DFT code (240 atoms): 114 s on one H200.", "PBEsol search for the perfect crystal's volume, in the DFT code (2 atoms): 4 s on 8 vCPUs (AMD EPYC).", "PBEsol single points on r²SCAN's structures, in the DFT code, 3 runs (240 atoms): 498 to 611 s each on 16 vCPUs (AMD EPYC)."]}